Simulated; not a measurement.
{"series": "Bi clusters on θ-TaN(0001), with a full layer of NH in the places of the next N", "what_changes": "the number of atoms", "about": "These values are gathered from the members' own records, and the series may have further members that aren't given here. A pair of members is compared in the methods that have both. The methods disagree on it if two put it in opposite orders, each by more than any stated margin, and it's otherwise too close to tell if one is within that margin. Signs are counted likewise. A percentage is null where the mean size is within the margin. Agreement between methods doesn't show that they're right.", "quantities": [{"quantity": "heaped less flat, for the whole cluster (positive if flat is lower), in eV", "methods_and_checks": ["Slab DFT in our DFT code, on the lowest flat and heaped clusters that a search with learned potentials and DFT found. Each semilocal method relaxed those, and any hybrid's or VASP's values are single points. A positive binding is a gain. One that breaks or much stretches a bond of the slab counts as reacted, and is used only where no other was found, or where most clusters react. A cluster is heaped if an atom sits on top of others, or stands over 1.2 Å above one and clearly further from the slab, so an upright one counts. Any other is called flat, and can be tilted, puckered or even three-dimensional. Either may be a saddle. This method missed our own marks against measurements. In r²SCAN+rVV10, dimers' binding on metals had a median error of 47% (0.09 eV; always guessing the measured median gives 34%), too strong in 6 of 14, with the right sign in 10 of 11 changes over 0.1 eV. Lone atoms' binding, nearly all on metals, had a median error of 26% (0.53 eV; always guessing the measured median gives 15%), too strong in 21 of 26, with the right sign in 48 of 62 changes over 0.1 eV. Whether the flat cluster of six is the lower gave the observed wetting in 50 of 59 pairs, and wrongly said 'wets' in 9 and 'does not wet' in 0, while guessing that metals alone are wetted gets 50. No nitride, silica or passivated face was among these. The search can miss a form's lowest cluster, and the slab, its mesh or a sheet's cell can be too small. A search of twice the effort from another seed, on 25 random pairs whose surface mostly stays intact, ended over 0.1 eV lower for 8 of 129 structures and as much higher for 1 (by at most 1.2 eV, or 11% of that one's binding against free atoms). It found 6 forms that the first hadn't, and missed 3. With a denser mesh (and a metal one layer thicker) or a wider sheet, the binding per atom of 12 clusters of four against free atoms moved by at most 0.09 eV (2%). Heaped less flat moved by at most 0.11 eV (10% of its mean size), but for one case whose new search missed the lowest heap, by 2.0 eV."], "members": [{"member": "2 atoms", "note": "Its own record lists doubts.", "PBEsol": 0.1, "r²SCAN+rVV10": 0.19, "RPBE": 0.02}, {"member": "3 atoms", "note": "Its own record lists doubts.", "PBEsol": 0.21, "RPBE": 0.0}, {"member": "4 atoms", "note": "Its own record lists doubts.", "PBEsol": -1.62, "r²SCAN+rVV10": -1.35, "RPBE": -1.59}]}, {"quantity": "binding of the last atom, against a lone adatom, in eV", "methods_and_checks": ["Slab DFT in our DFT code, on the lowest flat and heaped clusters that a search with learned potentials and DFT found. Each semilocal method relaxed those, and any hybrid's or VASP's values are single points. A positive binding is a gain. One that breaks or much stretches a bond of the slab counts as reacted, and is used only where no other was found, or where most clusters react. A cluster is heaped if an atom sits on top of others, or stands over 1.2 Å above one and clearly further from the slab, so an upright one counts. Any other is called flat, and can be tilted, puckered or even three-dimensional. Either may be a saddle. This method missed our own marks against measurements. In r²SCAN+rVV10, dimers' binding on metals had a median error of 47% (0.09 eV; always guessing the measured median gives 34%), too strong in 6 of 14, with the right sign in 10 of 11 changes over 0.1 eV. Lone atoms' binding, nearly all on metals, had a median error of 26% (0.53 eV; always guessing the measured median gives 15%), too strong in 21 of 26, with the right sign in 48 of 62 changes over 0.1 eV. Whether the flat cluster of six is the lower gave the observed wetting in 50 of 59 pairs, and wrongly said 'wets' in 9 and 'does not wet' in 0, while guessing that metals alone are wetted gets 50. No nitride, silica or passivated face was among these. The search can miss a form's lowest cluster, and the slab, its mesh or a sheet's cell can be too small. A search of twice the effort from another seed, on 25 random pairs whose surface mostly stays intact, ended over 0.1 eV lower for 8 of 129 structures and as much higher for 1 (by at most 1.2 eV, or 11% of that one's binding against free atoms). It found 6 forms that the first hadn't, and missed 3. With a denser mesh (and a metal one layer thicker) or a wider sheet, the binding per atom of 12 clusters of four against free atoms moved by at most 0.09 eV (2%). Heaped less flat moved by at most 0.11 eV (10% of its mean size), but for one case whose new search missed the lowest heap, by 2.0 eV."], "members": [{"member": "2 atoms", "note": "Its own record lists doubts.", "PBEsol": 1.81, "r²SCAN+rVV10": 1.92, "RPBE": 2.38}, {"member": "3 atoms", "note": "Its own record lists doubts.", "PBEsol": 1.91, "r²SCAN+rVV10": 2.03, "RPBE": 1.9}, {"member": "4 atoms", "note": "Its own record lists doubts.", "PBEsol": 3.0, "r²SCAN+rVV10": 2.89, "RPBE": 3.17}], "agreement": {"margin": 0.05, "all methods": {"on_each_member's_sign": {"agree": 3, "disagree": 0}, "on_each_pair's_order": {"agree": 2, "disagree": 1}}, "r²SCAN+rVV10 against PBEsol": {"on_each_member's_sign": {"agree": 3, "disagree": 0}, "on_each_pair's_order": {"agree": 3, "disagree": 0}, "mean_difference": 0.04, "mean_absolute_difference_as_percent_of_the_mean_size": 5.1, "mean_absolute_difference_in_changes_between_members_as_percent_of_their_mean_size": 19.3}, "RPBE against PBEsol": {"on_each_member's_sign": {"agree": 3, "disagree": 0}, "on_each_pair's_order": {"agree": 2, "disagree": 1}, "mean_difference": 0.243, "mean_absolute_difference_as_percent_of_the_mean_size": 11.2, "mean_absolute_difference_in_changes_between_members_as_percent_of_their_mean_size": 48.7}}}]}